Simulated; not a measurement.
{"material": "P4₁2₁2 Ti₅Si₄(001) on I-4 BPO₄(100)", "family": "metals on semiconductors and insulators", "design": {"substrate": "BPO4", "film": "Ti5Si4", "fit": 1}, "method": "One abrupt interface between two stoichiometric slabs in vacuum, at 0 K, with the film strained to the substrate. Indices are on the axes of each space group's standard setting. Each crystal was relaxed beforehand in r²SCAN+rVV10 in VASP. The learned potential PET-MAD ranked its faces and endings, and with D3 chose the arrangement, and but for magnetic metals and some other magnets set the film's thinning and inner displacements and each slab's far face, which DFT holds as they are. r²SCAN+rVV10 in our DFT code (PAW, 480 eV, dipole correction) relaxed up to 6 Å on each side of the interface, and the same atoms of each slab alone, for up to three pairs of endings. The values are those of the pair with the highest work of separation less the cost of its two cuts, which is the potential's less what the bare slabs gain in DFT. Band edges are those of the unstrained bulk crystals in HSE06, plus any spin–orbit shift from r²SCAN in VASP, lined up by the atoms' potentials in each slab's middle, and followed to the interface along any field there.", "check_against_measurements": {"summary": "The barriers were compared with published measurements on 249 pairs, whatever face was measured and with a pair's two barriers related by its measured gap, and were 0.45 eV off for electrons and 0.53 for holes (root mean square), with the largest misses on wide gaps. Their differences between two substrates under one metal beat predicting none, though for electrons only narrowly without the gaps of over 5 eV, but those between two metals on one substrate didn't: they were 0.44 eV off against 0.38, though 70% of those measured at 0.2 eV or more had the right sign. The works were compared with those of 62 pairs, mostly from liquid drops on ceramics or glass and then raised by 28% (the median by which the solid metals' calculated surface energies exceed their liquids' measured surface tensions), and were 0.76 J/m² too high on average, most of all on nitrides, SiC and diamond, and their differences were worse than predicting none (1.04 against 0.54 J/m²). The dipole is unchecked. Where two metals' barriers were calculated to differ by 0.65 eV or more, the measured difference was typically a third of that, so a ranking of metals is the calculation's, and may not hold in real contacts. The 25 electron barriers that were calculated at 0.6 eV or less, with 1.5 eV or more for holes, were 0.5 eV too low on average. About a fifth of the library was added after this comparison: most of its magnets, ordered alloys and semimetals, every crystal of over 24 atoms, and those with Pr, Nd or a noble gas. Eleven electron barriers with those metals, seven of them Cr's, were then 0.77 eV off, or 0.43 without Cr on BN, which was 2.2 eV too low. Three more were stopped unfinished.", "properties": {"electron barrier": {"bar": "missed, with an error in a change of substrate of 0.63 eV, against a bar of 0.40 and 1.31 for predicting no change", "least_change_taken_as_resolved": "0.65 eV"}, "hole barrier": {"bar": "missed, with an error in a change of substrate of 0.80 eV, against a bar of 0.40 and 1.71 for predicting no change", "least_change_taken_as_resolved": "0.8 eV"}}, "failed": {"a barrier's change between two metals on one substrate": "an error of 0.44 eV, against a bar of 0.40 and 0.38 for predicting no change", "work of separation": "an error in a change of 1.04 J/m², against a bar of 0.45 and 0.54 for predicting no change"}}, "known_limit": "Against measurements of liquid metals on crystals with a gap, this method's works of separation did worse than predicting no change. They are those of ideal, clean faces, and can be many times the measured ones, above all on diamond, SiC and nitrides. Our DFT code often warns that a k-mesh, which is shifted off Γ, lacks the crystal's symmetry. For 107 bulk crystals with that warning, the HSE06 gaps were within 0.1 eV of VASP's. Its effect on the slabs is untested.", "warnings": ["Only those faces of Ti₅Si₄ that have small cells were tried, so it may have one of lower energy.", "Nothing tests how far the two crystals would react in time, or whether this interface could be grown. Other faces, endings or oxygen contents can give very different values."], "caution": "Some of these results are doubtful; see the notes after them.", "substrate": {"formula": "BPO4", "space_group": "I-4", "lattice_lengths_A": [4.308, 4.308, 6.648], "face": "(100)", "cells_in_the_ending": 1, "outer_planes_before_relaxing": "O, O at 0.5 Å, BP at 1.1 Å, O at 1.7 Å (the cut goes through a plane of O₂, and leaves it partly filled, with O)", "on_the_relaxed_bare_face": "each element's outermost atom lies at a depth of 0.0 Å for O, 1.0 Å for P and 1.5 Å for B", "hse06_gap_eV": 9.64, "r2scan_rvv10_gap_without_spin_orbit_coupling_eV": 8.28, "spin_orbit_coupling_included": false, "bare_ionisation_energy_eV": 11.68, "bare_electron_affinity_eV": 2.04}, "film": {"formula": "Ti5Si4", "space_group": "P4_12_12", "lattice_lengths_A": [6.679, 6.679, 12.144], "face": "(001)", "cells_in_the_ending": 1, "outer_planes_before_relaxing": "Si, Ti at 0.4 Å, Ti at 0.8 Å, Ti at 1.2 Å (the cut goes through a plane of Si₂, and leaves it partly filled, with Si)", "on_the_relaxed_bare_face": "each element's outermost atom lies at a depth of 0.0 Å for Si and 0.7 Å for Ti", "note": "The lattice lengths are the unstrained crystal's, and the bare levels the strained film's.", "bare_work_function_eV": 4.02}, "fit": "2 cells of Ti₅Si₄(001) on 3 of BPO₄(100), with [100] along [001], in 85.9 Å² and 234 atoms; the film is strained by −0.4% and −3.2% in the plane and +1.0% along its normal", "values": {"electron_barrier_eV": 3.9, "hole_barrier_eV": 5.73, "work_of_separation_J_per_m2": 1.17, "shortest_distance_across_A": 1.98, "interface_dipole_eV": -1.93}, "standard_errors": {}, "definitions": {"electron_barrier_eV": "The substrate's conduction edge less the Fermi level.", "hole_barrier_eV": "The Fermi level less the substrate's valence edge.", "work_of_separation_J_per_m2": "The energy to part the interface into two relaxed slabs, with the film still strained.", "shortest_distance_across_A": "The shortest distance between an atom of the substrate and one of the film.", "interface_dipole_eV": "How far joining raises the film's levels against the substrate's, from where a common vacuum level puts them."}, "search": ["the learned potential PET-MAD, with D3's dispersion, relaxed 96 placings of 3 pairs of endings, and has a work of separation of 1.40 J/m² for this one", "BPO₄ ends, before relaxing and in one cell of its face, in O, O at 0.5 Å, BP at 1.1 Å, O at 1.7 Å (the cut goes through a plane of O₂, and leaves it partly filled, with O)", "Ti₅Si₄ ends, before relaxing and in one cell of its face, in Si, Ti at 0.4 Å, Ti at 0.8 Å, Ti at 1.2 Å (the cut goes through a plane of Si₂, and leaves it partly filled, with Si)", "Ti₅Si₄ is chiral, and the search may have laid it in either hand"], "other_endings": ["in the same DFT with Ti₅Si₄ ending in Ti, Ti at 0.4 Å, Si₂ at 0.9 Å, Ti₂ at 1.5 Å, which ranks 0.32 J/m² behind: electron barrier 2.24 eV, hole barrier 7.40 eV, dipole −0.74 eV and work of separation 0.71 J/m², with a bare work function of 3.54 eV for Ti₅Si₄ and Ti–O nearest across (its joined cell's furthest atom, of Si, moved 0.99 Å)", "in the same DFT with Ti₅Si₄ ending in Ti, Si₂ at 0.5 Å, Ti₂ at 1.1 Å, Si₂ at 1.8 Å, which ranks 0.53 J/m² behind: electron barrier 1.48 eV, hole barrier 8.16 eV, dipole +0.88 eV and work of separation 0.50 J/m², with a bare work function of 4.40 eV for Ti₅Si₄ and Ti–O nearest across (its joined cell's furthest atom, of O, moved 0.49 Å)"], "bonding": "shortest distance across 1.98 Å (Ti–O, the film's atom first); contacts within 1.17 times their covalent radii and 0.7 Å of both atoms' shortest: Ti–O 7.0 per nm² at 1.98–2.36 Å, Si–B 2.3 per nm² at 2.11–2.18 Å, Ti–B 2.3 per nm² at 2.49–2.50 Å", "structure": {"cell_A": [[0.0, 6.648, 0.0], [-12.925, 0.0, 0.0], [0.0, 0.0, 46.08]], "symbols": "O O B P O O O O B P O O O O B P O O O O B P O O O O B P O O O O B P O O O O B P O O O O B P O O O O B P O O O O B P O O O O B P O O O O B P O O O O B P O O O O B P O O O O B P O O O O B P O O O O B P O O O O B P O O O O B P O O O O B P O O O O B P O O O O B P O O O O B P O O O O B P O O O O B P O O O O B P O O O O B P O O Si Ti Ti Si Si Ti Ti Ti Si Si Ti Ti Si Si Ti Ti Ti Si Si Ti Ti Si Si Ti Ti Ti Si Si Ti Ti Si Si Ti Ti Ti Si Si Ti Ti Si Si Ti Ti Ti Si Si Ti Ti Si Si Ti Ti Ti Si Si Ti Ti Si Si Ti Ti Ti Si Si Ti Ti Si Si Ti Ti Ti Si", "substrate_atoms": 162, "positions_from_the_learned_potential_A": [[-5.85, 2.58, 7.02], [-7.69, 0.88, 7.62], [-8.53, 0.28, 8.51], [-6.46, 1.77, 8.05], [-5.5, 0.65, 8.72], [-8.03, 5.86, 9.24], [-7.06, 2.47, 9.32], [-5.43, 4.14, 9.73], [-6.47, 3.3, 10.33], [-8.64, 4.97, 10.37], [-7.5, 4.14, 10.95], [-5.84, 2.51, 11.4], [-4.93, 5.83, 11.48], [-7.58, 0.82, 11.9], [-8.62, 0.0, 12.53], [-6.46, 1.67, 12.52], [-5.35, 0.82, 13.14], [-8.0, 5.83, 13.57], [-7.08, 2.51, 13.64], [-5.42, 4.14, 14.06], [-6.46, 3.32, 14.68], [-8.62, 4.99, 14.68], [-7.5, 4.14, 15.3], [-5.84, 2.51, 15.72], [-4.93, 5.83, 15.79], [-7.58, 0.82, 16.21], [-8.62, 0.0, 16.83], [-6.46, 1.66, 16.83], [-5.35, 0.82, 17.45], [-8.0, 5.83, 17.87], [-7.08, 2.51, 17.95], [-5.42, 4.14, 18.37], [-6.46, 3.32, 18.99], [-8.62, 4.99, 18.99], [-7.5, 4.14, 19.61], [-5.84, 2.51, 20.03], [-4.93, 5.83, 20.1], [-7.58, 0.82, 20.52], [-8.61, 0.0, 21.12], [-6.48, 1.69, 21.12], [-5.37, 0.85, 21.78], [-7.95, 5.87, 22.2], [-7.19, 2.63, 22.13], [-5.34, 3.82, 22.97], [-6.63, 3.2, 23.32], [-8.53, 5.13, 23.39], [-7.49, 4.19, 23.98], [-6.54, 2.01, 24.21], [-4.87, 5.71, 24.51], [-7.37, 0.57, 26.12], [-8.73, 6.58, 25.85], [-6.3, 1.67, 25.66], [-4.99, 0.97, 25.88], [-6.26, 2.89, 26.53], [-1.54, 2.58, 7.02], [-3.38, 0.88, 7.62], [-4.22, 0.28, 8.51], [-2.15, 1.77, 8.05], [-1.19, 0.65, 8.72], [-3.72, 5.86, 9.24], [-2.75, 2.47, 9.32], [-1.12, 4.14, 9.73], [-2.16, 3.3, 10.33], [-4.33, 4.97, 10.37], [-3.19, 4.14, 10.95], [-1.53, 2.51, 11.4], [-0.62, 5.83, 11.48], [-3.27, 0.82, 11.9], [-4.31, 0.0, 12.53], [-2.15, 1.67, 12.52], [-1.04, 0.82, 13.14], [-3.69, 5.83, 13.57], [-2.77, 2.51, 13.64], [-1.11, 4.14, 14.06], [-2.15, 3.32, 14.68], [-4.31, 4.99, 14.68], [-3.2, 4.14, 15.3], [-1.53, 2.51, 15.72], [-0.62, 5.83, 15.79], [-3.27, 0.82, 16.21], [-4.31, 0.0, 16.83], [-2.15, 1.66, 16.83], [-1.04, 0.82, 17.45], [-3.69, 5.83, 17.87], [-2.77, 2.51, 17.95], [-1.11, 4.14, 18.37], [-2.15, 3.32, 18.99], [-4.31, 4.99, 18.99], [-3.2, 4.14, 19.61], [-1.53, 2.51, 20.03], [-0.62, 5.83, 20.1], [-3.27, 0.82, 20.52], [-4.35, 6.64, 21.14], [-2.15, 1.65, 21.14], [-1.03, 0.8, 21.77], [-3.81, 5.73, 22.2], [-2.74, 2.46, 22.31], [-1.07, 4.07, 22.66], [-2.11, 3.27, 23.3], [-4.3, 4.86, 23.36], [-3.08, 4.13, 23.96], [-1.45, 2.48, 24.39], [-0.56, 5.79, 24.39], [-3.01, 0.57, 24.73], [-4.14, 6.55, 25.43], [-2.12, 1.6, 25.46], [-0.85, 0.75, 26.04], [-2.73, 2.29, 26.64], [-10.15, 2.58, 7.02], [-12.0, 0.88, 7.62], [-12.84, 0.28, 8.51], [-10.76, 1.77, 8.05], [-9.81, 0.65, 8.72], [-12.34, 5.86, 9.24], [-11.37, 2.47, 9.32], [-9.74, 4.14, 9.73], [-10.78, 3.3, 10.33], [-0.02, 4.97, 10.37], [-11.81, 4.14, 10.95], [-10.15, 2.51, 11.4], [-9.24, 5.83, 11.48], [-11.89, 0.82, 11.9], [-0.0, 0.0, 12.53], [-10.77, 1.67, 12.52], [-9.66, 0.82, 13.14], [-12.31, 5.83, 13.57], [-11.39, 2.51, 13.64], [-9.73, 4.14, 14.06], [-10.77, 3.32, 14.68], [-12.93, 4.99, 14.68], [-11.81, 4.14, 15.3], [-10.15, 2.51, 15.72], [-9.24, 5.83, 15.79], [-11.88, 0.82, 16.21], [0.0, 0.0, 16.83], [-10.77, 1.66, 16.83], [-9.66, 0.82, 17.45], [-12.31, 5.83, 17.87], [-11.39, 2.51, 17.95], [-9.73, 4.14, 18.37], [-10.77, 3.32, 18.99], [0.0, 4.99, 18.99], [-11.81, 4.14, 19.61], [-10.15, 2.51, 20.03], [-9.24, 5.83, 20.1], [-11.88, 0.82, 20.52], [-12.92, 6.65, 21.1], [-10.75, 1.66, 21.13], [-9.66, 0.8, 21.78], [-12.27, 5.81, 22.17], [-11.31, 2.57, 22.26], [-9.72, 4.32, 22.86], [-10.71, 3.36, 23.31], [-12.87, 4.92, 23.23], [-11.8, 4.11, 23.96], [-10.1, 2.5, 24.34], [-8.93, 6.16, 24.49], [-11.69, 0.63, 24.82], [-12.92, 0.14, 25.11], [-10.8, 1.77, 25.48], [-9.68, 1.03, 26.28], [-11.61, 2.59, 26.42], [-7.07, 2.26, 39.06], [-11.81, 0.6, 38.74], [-8.66, 4.04, 38.69], [-10.64, 2.72, 38.14], [-6.63, 5.29, 38.06], [-8.52, 0.72, 37.53], [-10.66, 5.21, 37.23], [-12.81, 3.04, 36.66], [-10.86, 1.02, 36.44], [-8.27, 5.01, 36.32], [-9.61, 3.06, 35.71], [-12.79, 6.37, 35.65], [-7.69, 1.63, 35.05], [-11.5, 4.36, 34.9], [-9.59, 6.34, 34.54], [-11.71, 1.86, 34.13], [-7.37, 4.02, 33.75], [-9.3, 2.06, 33.37], [-11.89, 6.0, 33.21], [-7.31, 0.76, 32.64], [-10.55, 4.03, 32.59], [-8.66, 5.44, 32.05], [-12.55, 2.73, 31.86], [-10.61, 0.77, 31.49], [-8.5, 2.93, 31.08], [-6.38, 5.09, 30.67], [-8.27, 0.43, 30.3], [-10.93, 3.13, 30.19], [-9.68, 5.16, 29.72], [-6.45, 1.82, 29.49], [-11.56, 6.44, 28.78], [-7.8, 3.82, 28.76], [-9.6, 1.71, 28.6], [-7.4, 6.23, 28.01], [-11.68, 4.03, 27.87], [-9.36, 4.93, 27.24], [-0.61, 2.26, 39.06], [-5.35, 0.6, 38.74], [-2.2, 4.04, 38.69], [-4.18, 2.72, 38.14], [-0.17, 5.29, 38.06], [-2.06, 0.72, 37.53], [-4.2, 5.21, 37.23], [-6.35, 3.04, 36.66], [-4.39, 1.02, 36.44], [-1.81, 5.01, 36.32], [-3.14, 3.06, 35.71], [-6.32, 6.37, 35.65], [-1.23, 1.63, 35.05], [-5.04, 4.36, 34.9], [-3.13, 6.34, 34.54], [-5.25, 1.86, 34.13], [-0.9, 4.02, 33.75], [-2.84, 2.06, 33.37], [-5.43, 6.0, 33.21], [-0.85, 0.75, 32.64], [-4.08, 4.02, 32.57], [-2.19, 5.42, 32.02], [-6.08, 2.73, 31.85], [-4.13, 0.75, 31.48], [-2.02, 2.9, 31.04], [-12.8, 5.11, 30.71], [-1.77, 0.39, 30.3], [-4.46, 3.11, 30.16], [-3.12, 5.06, 29.63], [-12.87, 1.76, 29.5], [-5.05, 6.51, 28.95], [-1.12, 3.82, 28.74], [-3.09, 1.64, 28.56], [-0.99, 6.21, 27.94], [-5.44, 4.08, 27.92], [-3.51, 5.73, 27.28]], "relaxed_positions_A": [[-5.85, 2.58, 7.02], [-7.69, 0.88, 7.62], [-8.53, 0.28, 8.51], [-6.46, 1.77, 8.05], [-5.5, 0.65, 8.72], [-8.03, 5.86, 9.24], [-7.06, 2.47, 9.32], [-5.43, 4.14, 9.73], [-6.47, 3.3, 10.33], [-8.64, 4.97, 10.37], [-7.5, 4.14, 10.95], [-5.84, 2.51, 11.4], [-4.93, 5.83, 11.48], [-7.58, 0.82, 11.9], [-8.62, 0.0, 12.53], [-6.46, 1.67, 12.52], [-5.35, 0.82, 13.14], [-8.0, 5.83, 13.57], [-7.08, 2.51, 13.64], [-5.42, 4.14, 14.06], [-6.46, 3.32, 14.68], [-8.62, 4.99, 14.68], [-7.5, 4.14, 15.3], [-5.84, 2.51, 15.72], [-4.93, 5.83, 15.79], [-7.58, 0.82, 16.21], [-8.62, 0.0, 16.83], [-6.46, 1.66, 16.83], [-5.35, 0.82, 17.45], [-8.0, 5.83, 17.87], [-7.08, 2.51, 17.95], [-5.42, 4.14, 18.37], [-6.46, 3.32, 18.99], [-8.62, 4.99, 18.99], [-7.5, 4.14, 19.61], [-5.84, 2.51, 20.03], [-4.93, 5.83, 20.1], [-7.58, 0.82, 20.52], [-8.61, -0.0, 21.14], [-6.49, 1.69, 21.14], [-5.37, 0.85, 21.78], [-7.96, 5.84, 22.18], [-7.19, 2.65, 22.11], [-5.36, 3.87, 22.91], [-6.62, 3.21, 23.31], [-8.54, 5.12, 23.39], [-7.48, 4.19, 23.98], [-6.51, 2.03, 24.15], [-4.86, 5.75, 24.48], [-7.27, 0.57, 26.04], [-8.66, 6.6, 25.82], [-6.24, 1.7, 25.61], [-4.9, 1.05, 25.78], [-6.22, 2.96, 26.43], [-1.54, 2.58, 7.02], [-3.38, 0.88, 7.62], [-4.22, 0.28, 8.51], [-2.15, 1.77, 8.05], [-1.19, 0.65, 8.72], [-3.72, 5.86, 9.24], [-2.75, 2.47, 9.32], [-1.12, 4.14, 9.73], [-2.16, 3.3, 10.33], [-4.33, 4.97, 10.37], [-3.19, 4.14, 10.95], [-1.53, 2.51, 11.4], [-0.62, 5.83, 11.48], [-3.27, 0.82, 11.9], [-4.31, 0.0, 12.53], [-2.15, 1.67, 12.52], [-1.04, 0.82, 13.14], [-3.69, 5.83, 13.57], [-2.77, 2.51, 13.64], [-1.11, 4.14, 14.06], [-2.15, 3.32, 14.68], [-4.31, 4.99, 14.68], [-3.2, 4.14, 15.3], [-1.53, 2.51, 15.72], [-0.62, 5.83, 15.79], [-3.27, 0.82, 16.21], [-4.31, 0.0, 16.83], [-2.15, 1.66, 16.83], [-1.04, 0.82, 17.45], [-3.69, 5.83, 17.87], [-2.77, 2.51, 17.95], [-1.11, 4.14, 18.37], [-2.15, 3.32, 18.99], [-4.31, 4.99, 18.99], [-3.2, 4.14, 19.61], [-1.53, 2.51, 20.03], [-0.62, 5.83, 20.1], [-3.27, 0.82, 20.52], [-4.34, 6.64, 21.16], [-2.14, 1.65, 21.15], [-1.03, 0.8, 21.77], [-3.79, 5.74, 22.18], [-2.73, 2.49, 22.29], [-1.08, 4.14, 22.69], [-2.08, 3.3, 23.32], [-4.29, 4.87, 23.35], [-3.1, 4.12, 23.96], [-1.42, 2.49, 24.36], [-0.54, 5.77, 24.51], [-2.94, 0.57, 24.68], [-4.08, 6.6, 25.39], [-2.06, 1.59, 25.43], [-0.88, 0.8, 26.12], [-2.76, 2.32, 26.55], [-10.15, 2.58, 7.02], [-12.0, 0.88, 7.62], [-12.84, 0.28, 8.51], [-10.76, 1.77, 8.05], [-9.81, 0.65, 8.72], [-12.34, 5.86, 9.24], [-11.37, 2.47, 9.32], [-9.74, 4.14, 9.73], [-10.78, 3.3, 10.33], [-0.02, 4.97, 10.37], [-11.81, 4.14, 10.95], [-10.15, 2.51, 11.4], [-9.24, 5.83, 11.48], [-11.89, 0.82, 11.9], [-0.0, 0.0, 12.53], [-10.77, 1.67, 12.52], [-9.66, 0.82, 13.14], [-12.31, 5.83, 13.57], [-11.39, 2.51, 13.64], [-9.73, 4.14, 14.06], [-10.77, 3.32, 14.68], [-12.93, 4.99, 14.68], [-11.81, 4.14, 15.3], [-10.15, 2.51, 15.72], [-9.24, 5.83, 15.79], [-11.88, 0.82, 16.21], [0.0, 0.0, 16.83], [-10.77, 1.66, 16.83], [-9.66, 0.82, 17.45], [-12.31, 5.83, 17.87], [-11.39, 2.51, 17.95], [-9.73, 4.14, 18.37], [-10.77, 3.32, 18.99], [0.0, 4.99, 18.99], [-11.81, 4.14, 19.61], [-10.15, 2.51, 20.03], [-9.24, 5.83, 20.1], [-11.88, 0.82, 20.52], [-12.92, 6.64, 21.15], [-10.76, 1.67, 21.15], [-9.65, 0.81, 21.77], [-12.29, 5.83, 22.21], [-11.32, 2.57, 22.25], [-9.74, 4.31, 22.88], [-10.74, 3.36, 23.36], [-12.9, 4.98, 23.33], [-11.81, 4.11, 23.97], [-10.17, 2.47, 24.35], [-8.89, 6.2, 24.45], [-11.69, 0.59, 25.02], [-12.79, -0.19, 25.62], [-10.79, 1.72, 25.54], [-9.55, 1.08, 26.25], [-11.42, 2.59, 26.59], [-7.11, 2.41, 39.0], [-11.85, 0.75, 38.68], [-8.71, 4.19, 38.63], [-10.68, 2.87, 38.08], [-6.68, 5.45, 38.0], [-8.56, 0.87, 37.47], [-10.71, 5.36, 37.17], [-12.85, 3.2, 36.6], [-10.9, 1.17, 36.38], [-8.31, 5.16, 36.26], [-9.65, 3.21, 35.66], [-12.83, 6.52, 35.59], [-7.74, 1.79, 35.0], [-11.55, 4.52, 34.84], [-9.63, 6.49, 34.48], [-11.76, 2.01, 34.08], [-7.41, 4.17, 33.69], [-9.34, 2.21, 33.31], [-11.94, 6.15, 33.16], [-7.37, 0.9, 32.58], [-10.6, 4.18, 32.51], [-8.7, 5.58, 31.98], [-12.59, 2.88, 31.8], [-10.65, 0.91, 31.43], [-8.57, 3.06, 31.01], [-6.42, 5.22, 30.62], [-8.31, 0.55, 30.22], [-11.0, 3.29, 30.09], [-9.7, 5.26, 29.64], [-6.48, 1.92, 29.44], [-11.55, 6.65, 28.89], [-7.83, 3.9, 28.67], [-9.67, 1.86, 28.48], [-7.39, 6.31, 27.94], [-11.8, 4.32, 27.65], [-9.38, 5.02, 27.15], [-0.65, 2.41, 39.0], [-5.39, 0.75, 38.68], [-2.24, 4.19, 38.63], [-4.22, 2.87, 38.08], [-0.21, 5.45, 38.0], [-2.1, 0.87, 37.47], [-4.24, 5.36, 37.17], [-6.39, 3.2, 36.6], [-4.44, 1.17, 36.38], [-1.85, 5.16, 36.26], [-3.19, 3.21, 35.66], [-6.37, 6.52, 35.59], [-1.27, 1.79, 35.0], [-5.08, 4.52, 34.84], [-3.17, 6.49, 34.48], [-5.29, 2.01, 34.08], [-0.95, 4.17, 33.69], [-2.88, 2.21, 33.31], [-5.47, 6.15, 33.16], [-0.9, 0.9, 32.57], [-4.13, 4.17, 32.5], [-2.23, 5.57, 31.97], [-6.13, 2.87, 31.79], [-4.17, 0.9, 31.4], [-2.08, 3.05, 30.96], [-12.86, 5.27, 30.64], [-1.82, 0.53, 30.22], [-4.52, 3.25, 30.09], [-3.15, 5.2, 29.6], [-12.92, 1.92, 29.46], [-5.09, 6.61, 28.89], [-1.17, 3.94, 28.63], [-3.18, 1.76, 28.47], [-0.96, 6.33, 27.86], [-5.45, 4.13, 27.84], [-3.54, 5.75, 27.25]], "largest_force_eV_per_A": 0.055}, "notes_on_the_results": {"warnings": ["BPO₄'s bare levels, and so the dipole, are those of its partly filled plane, and may be far from a real surface's. So may the line-up, where the crystals hardly bond.", "The joined cell has rearranged, moving an atom of O in BPO₄ by 1.3 Å and an atom of Si in Ti₅Si₄ by 1.3 Å, and another search could end elsewhere."]}, "run_times": ["structure search with the learned potential PET-MAD and D3 (234 atoms): 1,170 s on 16 vCPUs (AMD EPYC).", "r²SCAN+rVV10 potentials and edges of a bulk crystal in our DFT code (6 atoms): 7 s on 16 vCPUs (AMD EPYC).", "HSE06 band edges of a bulk crystal in our DFT code (6 atoms): 7 s on 16 vCPUs (AMD EPYC).", "r²SCAN+rVV10 relaxation of a slab in our DFT code, 7 runs (72 to 234 atoms): 92 to 2,572 s each on 16 vCPUs (Intel Xeon).", "r²SCAN+rVV10 single point of a slab in our DFT code, 3 runs (234 atoms): 318 to 498 s each on 60 vCPUs (Intel Xeon).", "r²SCAN+rVV10 single point of a slab in our DFT code, 4 runs (72 to 162 atoms): 69 to 273 s each on 16 vCPUs (Intel Xeon)."]}